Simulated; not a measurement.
{"formula": "NiGaSi", "space_group": "P4/nmm", "property": "Bader charges", "method": {"name": "r²SCAN, with Bader's analysis of the density", "program": "our DFT code", "known_error": "In our tests on over 100 crystals, our DFT code's and VASP's mean charges of an element differed by 0.01 e in the median, and by about 0.3 e at most, in perchlorates, where our DFT code's match a calculation with all the electrons."}, "notes": ["A Bader charge is not an oxidation state: in a salt it's usually smaller, and in an alloy it also counts how the atoms share the space.", "Our own script averages the atoms' charges, and gives any maximum of the density on a bond between two like atoms of a non-metal or metalloid to those atoms.", "Electrons between the atoms, as in an electride, count as an atom's unless the density has a maximum there."], "values": {"mean_charges_e": {"Ni": -0.9, "Ga": 0.34, "Si": 0.56}, "mean_basin_volumes_Å3": {"Ni": 14.0, "Ga": 14.3, "Si": 13.1}}, "structure": {"origin_choice": 2, "cell": {"a": 3.866, "c": 5.54}, "sites": [["Ni", "2c", 0.25, 0.25, 0.2748], ["Ga", "2a", 0.75, 0.25, 0], ["Si", "2b", 0.75, 0.25, 0.5]], "relaxed_in": "r²SCAN", "starting_structure": "a guess, made by putting other elements into another crystal's structure, and relaxing or resizing it with learned potentials"}, "ground_state": {"method": "r²SCAN", "program": "our DFT code", "energy_above_hull_meV_per_atom": 0, "magnetic_order": "none"}, "run_times": {"this_property": ["Our DFT code, r²SCAN single point with Bader charges (6 atoms, 972 k-points): 18 s on 4 vCPUs (AMD EPYC)."]}}